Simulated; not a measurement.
{"reaction": "HfCl3F + HF → HfCl2F2 + HCl", "what": "Protolysis in the gas: the F of HF takes the place of Cl on Hf, and that leaves with its H.", "about": "One reaction of two uncharged molecules in the gas. The first is a precursor for atomic layer or chemical vapour deposition, a fragment of one or the product of its earlier exchanges, and the other a co-reactant, etchant, by-product or radical that it may meet. Such reactions run where doses overlap, and are only analogues of those on a surface. The reaction was listed by rule, so the same pair may react faster in another way, and its molecules may never have been made. Each is taken as a monomer, though some, such as BH3 and many of Al's, dimerise. Formulas show which atoms are joined, and no multiple bonds.", "method": {"program": "PySCF 2.15.1, in Gaussian basis sets with density fitting. Elements beyond Kr have scalar-relativistic core potentials, and lighter ones no relativity.", "search": "The learned potential OrbMol-v2 searched each molecule's shapes, conformers and spins. It sought the path from random guesses with the bonds half made, and by drawing the free molecules together, and followed each saddle down on both sides. Isomers of one complex are taken to interconvert freely.", "structures": "The lowest few forms of each molecule and the lowest path's saddles were relaxed in ωB97X-D3(BJ), in def2-TZVP with def2-SVP on C and H. So were that path's intermediates, and the reactants' complex and the deepest one where the potential binds them by over 34 kJ/mol, in one whole spin. That functional also gave the harmonic vibrations (by finite differences), the dipoles, the Mayer bond orders and the Hirshfeld charges, whose free atoms are spherical, spin-restricted Hartree–Fock ones.", "energies": "Single points on those structures in def2-TZVPD, with no counterpoise correction. ωB97M-V is the main method, and each molecule has the spin that is lowest in it. Open shells are unrestricted, and so is a singlet saddle, pair's complex or molecule with a partly filled d shell, where ωB97X-D3(BJ) finds that lower. Those states were tested for stability only in that functional, from which the others start. The d⁰ molecules of Cr, Ru and Os were tested too, unless a doubt says otherwise, but are taken as open shells only where all four functionals prefer that by 8 kJ/mol or more, since exact exchange favours it. Other singlet molecules are restricted and untested. r²SCAN has no exact exchange, and usually puts barriers too low. Spin–orbit coupling is left out, but for the levels of free O, OH and halogen atoms, which are from separate first-order PBE0 runs in our DFT code.", "CCSD(T)": "On restricted Hartree–Fock orbitals with a frozen core, in def2-TZVPP, plus MP2's change on going to def2-QZVPP. It isn't extrapolated to a complete basis. Transition metals' outer s and p shells, and the d shells of Ga to Br and In to I, are correlated in these valence bases with no counterpoise correction, which overbinds their saddles and complexes (by up to 26 kJ/mol, or 39%, in a few tests in MP2).", "thermal_terms": "Ideal gases at 1 bar, of rigid rotors with unscaled harmonic vibrations, each in one conformer. The entropy of modes under about 100 cm⁻¹ is damped by Grimme's formula. All the methods share these terms.", "rates": "Transition-state theory from the free reactants over each saddle, with Eckart's tunnelling. That is in series with their meeting, as hard spheres 5 Å across, and with the products' parting, by detailed balance with such a meeting (or for a single product, with its falling apart at kT/h). They're forward rates, in the limit of high pressure, with any complex in a steady state. An error of 10 kJ/mol changes one eightfold at 300 °C. The shared entropies' error can be tenfold too, and isn't in the spread."}, "known_errors": ["Against measurements on small molecules, ωB97M-V missed three of our five marks. Its reaction enthalpies are off by 7 kJ/mol on average (8%) in 27 cases with no transition metal, which passed, and by 20 (24%) in 14 with one, which missed. Its 16 rates of abstraction are off threefold on average, which passed. Its 12 other rates are off twentyfold, and their changes between like cases by 106%, which missed. The worst are its only two of transition metals: Ti(NMe2)4 with NH3 is ten million times too slow, for no known reason, and Fe(CO)4 with H2, which changes spin, 20,000 times too fast. Its 20 activation energies are off by 7 kJ/mol (42%), which missed. In that order CCSD(T), which lacks that Ti case, is off by 6%, 16%, elevenfold, eightfold and 21%. Four more cases have no calculated rate. Nearly all the rates are of silanes and germanes, and none is of Mo, W, Ru, Rh or Ir, nor of an exchange between centres, a silylation, an addition to an oxo or a transfer of O.", "In 47 random cases with a rate, most of them small, a separate search from other random starts gave one over ten times higher in 1 (2%), by 300,000 times, and over ten times lower in 2.", "DFT refines only the potential's lowest saddle for a stage, unless that fails. "], "molecules": {"HfCl3F": {"spin": "singlet", "reacting_bonds": ["Hf–Cl 2.32 Å, order 1.14"], "charges_e": ["Hf +0.76"], "dipole_D": 0.04, "symmetry_number": 3}, "HF": {"spin": "singlet", "reacting_bonds": ["H–F 0.93 Å, order 0.97"], "dipole_D": 1.9, "symmetry_number": 1}, "HfCl2F2": {"spin": "singlet", "reacting_bonds": ["Hf–F 1.89 Å, order 1.03"], "charges_e": ["Hf +0.86"], "dipole_D": 0.01, "symmetry_number": 2}, "HCl": {"spin": "singlet", "reacting_bonds": ["H–Cl 1.28 Å, order 0.99"], "dipole_D": 1.26, "symmetry_number": 1}}, "reaction_enthalpy_at_298_K_kJ_mol": {"ωB97M-V": -24.8, "PW6B95-D3(BJ)": -20.9, "PBE0-D3(BJ)": -18.3, "r²SCAN-D4": -25.7, "CCSD(T)": -21.2, "range": "7.4 kJ/mol, 33% of their mean size", "signs": "agree"}, "of_which_zero_point_kJ_mol": -4.5, "reaction_entropy_at_298_K_J_mol_K": 7.0, "ωB97M-V_reaction_free_energy_at_1_bar_kJ_mol": {"100 °C": -27.6, "200 °C": -28.5, "300 °C": -29.4, "400 °C": -30.3}, "paths": [{"whole_spin": "singlet", "tries": 192, "path": "The lowest found. A lower one may exist.", "stages": [{"saddle_between": "the reactants' complex and the products' complex, by descents in DFT", "imaginary_mode_cm-1": "458i", "enthalpy_over_the_free_reactants_at_298_K_kJ_mol": {"ωB97M-V": -8.4, "PW6B95-D3(BJ)": -3.3, "PBE0-D3(BJ)": -8.8, "r²SCAN-D4": -21.7, "CCSD(T)": -3.1, "range": "18.6 kJ/mol, 205% of their mean size", "signs": "agree"}, "of_which_zero_point_kJ_mol": -3.5, "entropy_at_298_K_J_mol_K": -138.4, "parting": ["Hf–Cl 2.62 Å, order 0.55", "H–F 1.20 Å, order 0.38"], "forming": ["Hf–F 2.10 Å, order 0.56", "H–Cl 1.51 Å, order 0.55"], "charge_on_the_first_reactants_atoms_e": 0.03, "structure_Å": "Hf 0.00 0.00 0.00; Cl 1.93 -1.28 -0.05; Cl -1.58 -2.06 0.35; Cl -0.40 0.86 2.11; F 0.54 1.54 -0.94; F -1.52 -0.20 -1.44; H -1.86 -1.18 -0.84"}], "lowest_complexes_found": [{"what": "the reactants' complex", "enthalpy_over_the_free_reactants_at_298_K_kJ_mol": {"ωB97M-V": -33.0, "PW6B95-D3(BJ)": -28.8, "PBE0-D3(BJ)": -27.7, "r²SCAN-D4": -34.9, "range": "7.2 kJ/mol, 23% of their mean size", "signs": "agree"}, "entropy_at_298_K_J_mol_K": -122.3, "parting": ["Hf–Cl 2.39 Å, order 0.95", "H–F 0.95 Å, order 0.89"], "forming": ["Hf–F 2.45 Å, order 0.22", "H–Cl 2.30 Å, order 0.07"], "charge_on_the_first_reactants_atoms_e": -0.13}]}], "rates": {"°C": [100, 200, 300, 400], "log10_rate_constant_cm3_per_molecule_and_s": {"ωB97M-V": [-12.5, -12.6, -12.6, -12.6], "PW6B95-D3(BJ)": [-13.2, -13.1, -13.1, -13.0], "PBE0-D3(BJ)": [-12.4, -12.6, -12.6, -12.6], "r²SCAN-D4": [-10.7, -11.1, -11.4, -11.6], "CCSD(T)": [-13.2, -13.2, -13.1, -13.0], "range": [2.5, 2.1, 1.7, 1.4]}, "ωB97M-V_log10_chance_per_collision": [-3.2, -3.4, -3.4, -3.5], "ωB97M-V_limited_at_300_°C_by": "a saddle", "ωB97M-V_tunnelling_factor_at_the_highest_saddle": [1.0, 1.0, 1.0, 1.0]}, "run_times": ["search over shapes, conformers and spins, with the learned potential OrbMol-v2, 4 runs (2 to 5 atoms): 10 to 21 s each on 4 vCPUs (AMD EPYC, Intel Xeon).", "ωB97X-D3(BJ) relaxations and vibrations, and single points in four functionals, in PySCF, 2 runs (5 atoms): 115 to 131 s each on 8 vCPUs (AMD EPYC, Intel Xeon).", "ωB97X-D3(BJ) relaxations and vibrations, and single points in four functionals, in PySCF, 2 runs (2 atoms): 8 to 10 s each on 4 vCPUs (AMD EPYC).", "search for a reaction's path, with the learned potential OrbMol-v2, 2 runs (7 atoms): 118 to 192 s each on 16 vCPUs (AMD EPYC).", "ωB97X-D3(BJ) saddle search and vibrations, and single points in four functionals, in PySCF (7 atoms): 688 s on 8 vCPUs (AMD EPYC).", "ωB97X-D3(BJ) relaxation of a complex, its vibrations, and single points in four functionals, in PySCF (7 atoms): 489 s on 8 vCPUs (AMD EPYC).", "CCSD(T) in a triple-zeta basis, and MP2 in that and a quadruple-zeta one, in PySCF (7 atoms): 807 s on 16 vCPUs (AMD EPYC).", "CCSD(T) in a triple-zeta basis, and MP2 in that and a quadruple-zeta one, in PySCF, 2 runs (5 atoms): 344 to 371 s each on 8 vCPUs (AMD EPYC).", "CCSD(T) in a triple-zeta basis, and MP2 in that and a quadruple-zeta one, in PySCF, 2 runs (2 atoms): 4 s each on 4 vCPUs (AMD EPYC)."]}